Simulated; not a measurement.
{"film": "amorphous InGaZnO₄ of low density (5.24 g/cm³)", "defect": "two H in an oxygen vacancy", "series": "Pairs of H in oxygen vacancies in amorphous InGaZnO₄ of low density (5.24 g/cm³), from site to site", "method": "Plane-wave PAW DFT in our DFT code, at the one k-point (¼, ¼, ¼) and at the film's own fixed lattice. r²SCAN found the structures, with the middle of a smooth cutoff at 330 eV in the searches and then at 540 eV. HSE06, DD-PBE0 and HISS are single points at those structures, at 510 eV. DD-PBE0 has 1/ε∞ = 0.307 of exact exchange, by the film's calculated ε∞, and HISS is a double range-separated hybrid. An even number of electrons was relaxed without spin, and then tested for a lower magnetic state in r²SCAN, but in the hybrids only at saddles with a narrow gap. \"HSE06, relaxed\" is no single point, but has each structure converged again in HSE06. At each charge DFT relaxed starting structures about the site, and for a full shell that stayed there a learned potential proposed more. The lowest form at the site was taken, which needn't be the lowest in the cell. Where hops were searched, it then settled, step by step, into any lower minimum that it reaches with its electrons kept, either over less than 0.2 eV or, if that minimum is no hop away, by a way no higher than its lowest hop. Values are for the settled form unless they say otherwise. At charge 0 only forms with both H on metals were searched, and others may lie lower. At +2, which was searched less widely, the pair is H₂, or one H on metal with a hydroxyl near it. A hop moves an O or H by over 1.5 Å to another site, or changes what an H is bonded to. It keeps any trapped electrons at every minimum and saddle on its way, and in r²SCAN has a barrier back of at least 0.15 eV. Its barrier is r²SCAN's highest saddle over the start, with no zero-point energy or correction for images. Where it has several, those within 0.1 eV of that one were tested too, and some lower ones, as where its prefactor is large. Its rate adds the waiting time over any of them that lengthens the wait by a quarter or more in some method. An untested one may still be the slowest. A rate is along that one way, and counts no time in any minimum but the start. A hop's end may fall further. A single hop may be undone, so these aren't the activation energies of diffusion. Climbing-image nudged elastic bands (NEBs) ran towards the likeliest neighbouring minima. A saddle was sought at each hump, and any that converged was relaxed down both sides, until saddles, or NEBs with no hump, joined the two ends, or a few rounds had run. The lowest hops found are given, with each sort of end in turn. Rates are from harmonic transition-state theory with quantum modes and no thermal expansion, times Skodje and Truhlar's tunnelling factor for a parabolic barrier. A prefactor is one saddle's rate divided by exp(−barrier/kT), so it includes the zero-point energy, which the barrier leaves out. Every method's rate has r²SCAN's prefactor, in which any other mode within 15 cm⁻¹ of zero counts as 15. The modes are the whole cell's, at the lower cutoff. Structures and charges are r²SCAN's. In, Ga and Zn count as bonded to O within 2.65, 2.35 and 2.5 Å, and to H within 2.45, 2.2 and 2.25. A bond to O is broken or made if it passes that by 0.15 Å on both sides. Coordinates are in Å from the O, the vacant site, the H or the middle of two H.", "film's_making": "The film is modelled by 8 cubic, periodic and stoichiometric cells of 168 atoms, with no surface and no hydrogen of their own. A learned potential cooled each from a melt, at 10 K/ps from 1,900 to 700 K, in a swollen box that it then released, which left it less dense, with wider voids. r²SCAN relaxed the cells to zero pressure, though a cube keeps a shear stress of about 1 GPa, and aged them: it put a vacancy (neutral, and +2) or a proton at each O, or a hydride beside each metal atom, relaxed, undid that and relaxed again, and kept any form that was over 0.04 eV lower with no O–O or metal–metal bond. A wider search can still find lower ones. A sputtered or ALD film isn't made so, and its structure may differ.", "known_errors": "At 34 sites r²SCAN's search was repeated with twice the effort and another seed. Of their 50 lowest barriers, 37 stayed within 0.05 eV. The rest moved by a median of 24%, and three several-fold, mostly as the defect began in another form. At the full cutoff and with opposite finite differences, 12 hops' r²SCAN prefactors moved by 0.08 of a decade (root mean square; 20%), but the harmonic approximation itself wasn't tested. Converged again in cells eight times as large, in r²SCAN at the lower cutoff, 61 barriers moved by 0.10 eV (root mean square; 12% of their mean), and most where the defect rearranges the film widely. Nine more had saddles whose filled level lay over r²SCAN's conduction edge or within 0.3 eV of it, and at least four of those ionised. Even with their electrons kept at the defect, the nine fell by 25% on average (17% in HSE06 at those structures), and two by over 75%. At the same structures, 31 r²SCAN barriers differed in VASP by 0.05 eV (root mean square; 6%). Against the RPA at the same structures, 36 barriers of defects with H were on average 12% lower in r²SCAN, and 7 to 8% in HSE06 and DD-PBE0, while HISS's scattered by 12%. For 24 of bare vacancies, the root mean square difference was 5% in HSE06 and DD-PBE0, 10% in r²SCAN and 14% in HISS.", "lab_check": "We found no measured barrier or rate that is known to be this defect's, so these values are unchecked. Models of films' anneals and transistors' drift that were built on like calculations have missed their tests against measurements.", "cell": {"atoms": "In24 Ga24 Zn24 O96", "side_Å": 13.43, "film's_density_g/cm³": 5.24}, "site": "cell 7, site 142 (Ga2Zn2), an O that was chosen at random, apart from its cell's others", "charges": [{"charge": "0", "start": {"vacant_O_site_in_the_perfect_film": {"its_metals_(and_how_many_O_each_has)": "Ga at 1.86 Å (4 O), Ga at 1.90 Å (4 O), Zn at 2.03 Å (4 O), Zn at 2.27 Å (4 O)", "Bader_charge_e": -1.33, "electron's_potential_energy_over_the_mean_at_O_eV": -0.65}, "hydrogen_is": "two H on metals", "hydrogen": [{"nearest_O_Å": 2.681, "its_metals": "Ga at 1.59 Å (3 O), Zn at 1.89 Å (3 O)", "other_H_Å": 2.981, "Bader_charge_e": -0.42}, {"nearest_O_Å": 2.89, "its_metals": "Zn at 1.61 Å (3 O)", "other_H_Å": 2.981, "Bader_charge_e": -0.45}]}, "search": "61 relaxations at neighbouring places, 31 NEBs and 31 saddles", "ionising": "It can give electrons to the conduction band, as it becomes one H on metal and a hydroxyl. In r²SCAN the lowest such way found has its top 1.61 eV over the start. That is only an upper bound, and has no rate, since the band lies well over its true edge at this k-point.", "hops": [{"hop": "H moves among the metals", "saddles_on_the_way": 3, "H_moves_Å": [2.78, 2.75], "film's_change": {"furthest_move": "O by 1.56 Å", "move_over_0.5_Å": "4 O, 3 Zn, 2 Ga and 1 In", "bonds_broken": "3 In–O, 1 Ga–O and 1 Zn–O", "bonds_made": "3 Zn–O"}, "saddle": {"its_unstable_mode_moves_most": "H", "hydrogen": [{"nearest_O_Å": 2.303, "its_metals": "Zn at 1.62 Å (3 O), Ga at 2.20 Å (3 O), In at 2.41 Å (5 O)", "other_H_Å": 2.459, "Bader_charge_e": -0.46}, {"nearest_O_Å": 2.702, "its_metals": "Ga at 1.71 Å (3 O), Ga at 1.77 Å (3 O)", "other_H_Å": 2.459, "Bader_charge_e": -0.46}], "atoms_within_3.5_Å_of_the_moving_H_xyz": "H 0.00 0.00 0.00; Zn -1.11 0.76 -0.90; Ga 0.15 -2.17 -0.27; O -0.26 -1.74 1.49; In -1.35 0.05 2.00; H 0.06 -1.59 -1.87; O -2.08 1.56 0.75; O 0.00 1.16 -2.46; Ga 0.94 -0.35 -2.80; O -2.84 0.28 -1.53; O -2.78 -1.34 1.30", "imaginary_wavenumber_cm⁻¹": 218}, "end": {"hydrogen_is": "two H on metals", "hydrogen": [{"nearest_O_Å": 2.524, "its_metals": "Zn at 1.67 Å (3 O), In at 1.97 Å (5 O)", "other_H_Å": 3.014, "Bader_charge_e": -0.41}, {"nearest_O_Å": 2.714, "its_metals": "Ga at 1.65 Å (3 O), Ga at 1.85 Å (3 O)", "other_H_Å": 3.014, "Bader_charge_e": -0.46}]}, "end_over_the_start_eV": {"r²SCAN": 0.41, "HSE06": 0.41, "DD-PBE0": 0.39, "HISS": 0.37, "HSE06, relaxed": 0.39}, "barrier_eV": {"r²SCAN": 0.64, "HSE06": 0.66, "DD-PBE0": 0.63, "HISS": 0.61, "HSE06, relaxed": 0.66}, "barrier's_range_across_methods": {"eV": 0.05, "percent_of_their_mean": 7}, "repeats": [{"method": "Exact exchange with RPA correlation in our DFT code, on r²SCAN's orbitals, with a screening cutoff of 200 eV and at the same k-point and structures. The program warns of so coarse a mesh, but in one InGaZnO₄ cell a 2×2×2 one moved a level and two barriers by under 0.01 eV (about 1% of a barrier).", "barrier_eV": 0.68}], "zero-point_change_eV": 0.04, "rates": {"100 °C": {"prefactor_THz": 0.079, "log10_of_the_rate_per_second": {"r²SCAN": 2.2, "HSE06": 1.9, "DD-PBE0": 2.4, "HISS": 2.6, "HSE06, relaxed": 2.0}, "range_in_decades": 0.6, "H's_rate_over_D's": 1.2}, "250 °C": {"prefactor_THz": 0.088, "log10_of_the_rate_per_second": {"r²SCAN": 4.7, "HSE06": 4.6, "DD-PBE0": 4.9, "HISS": 5.0, "HSE06, relaxed": 4.6}, "range_in_decades": 0.5, "H's_rate_over_D's": 1.2}, "400 °C": {"prefactor_THz": 0.091, "log10_of_the_rate_per_second": {"r²SCAN": 6.1, "HSE06": 6.0, "DD-PBE0": 6.3, "HISS": 6.4, "HSE06, relaxed": 6.0}, "range_in_decades": 0.4, "H's_rate_over_D's": 1.2}}}, {"hop": "from two H on metals to H₂", "saddles_on_the_way": 2, "H_moves_Å": [2.85, 1.05], "film's_change": {"furthest_move": "O by 1.59 Å", "move_over_0.5_Å": "1 O, 1 Ga, 2 Zn and 1 In", "bonds_broken": "1 In–O, 1 Ga–O and 1 Zn–O", "bonds_made": "2 Zn–O"}, "saddle": {"its_unstable_mode_moves_most": "H", "hydrogen": [{"nearest_O_Å": 2.71, "its_metals": "Ga at 1.87 Å (3 O), Ga at 1.95 Å (3 O)", "other_H_Å": 1.207, "Bader_charge_e": -0.2}, {"nearest_O_Å": 2.824, "its_metals": "Zn at 1.65 Å (3 O)", "other_H_Å": 1.207, "Bader_charge_e": -0.35}], "atoms_within_3.5_Å_of_the_moving_H_xyz": "H 0.00 0.00 0.00; H -0.29 -0.84 -0.82; Ga 0.30 -0.08 1.85; Ga 1.05 1.62 -0.30; Zn -1.80 -0.57 -1.42; O 1.05 1.29 -2.14; O 1.78 -1.19 1.80; O -0.97 -1.41 2.28; O 2.80 1.31 0.14; O 2.55 -1.20 -1.33; O -2.12 1.29 -1.97; O -2.99 -1.22 -0.09; O 0.23 3.24 0.02; Zn 3.14 -0.69 0.49; Ga 1.91 -0.23 -2.73; O 0.23 0.99 3.33", "imaginary_wavenumber_cm⁻¹": 1014}, "end": {"hydrogen_is": "H₂", "hydrogen": [{"nearest_O_Å": 2.796, "other_H_Å": 0.752, "Bader_charge_e": -0.05}, {"nearest_O_Å": 2.46, "other_H_Å": 0.752, "Bader_charge_e": 0.02}], "trapped_electrons": {"of_the_highest_filled_level": "Ga with 3 O has 19% (and gains 0.66 e), Ga with 3 O has 17% (and gains 0.55 e)", "closest_of_those_metals": "Ga–Ga at 2.57 Å, against 3.29 in the perfect film"}}, "end_over_the_start_eV": {"r²SCAN": -0.08, "HSE06": -0.08, "DD-PBE0": -0.08, "HISS": -0.11, "HSE06, relaxed": -0.08}, "barrier_eV": {"r²SCAN": 0.93, "HSE06": 0.99, "DD-PBE0": 1.01, "HISS": 1.01, "HSE06, relaxed": 0.98}, "barrier's_range_across_methods": {"eV": 0.08, "percent_of_their_mean": 8}, "zero-point_change_eV": -0.03, "rates": {"100 °C": {"prefactor_THz": 10.0, "log10_of_the_rate_per_second": {"r²SCAN": 0.4, "HSE06": -0.3, "DD-PBE0": -0.7, "HISS": -0.6, "HSE06, relaxed": -0.2}, "range_in_decades": 1.1, "H's_rate_over_D's": 2.9}, "250 °C": {"prefactor_THz": 5.2, "log10_of_the_rate_per_second": {"r²SCAN": 3.7, "HSE06": 3.2, "DD-PBE0": 3.0, "HISS": 3.0, "HSE06, relaxed": 3.3}, "range_in_decades": 0.8, "H's_rate_over_D's": 2.1}, "400 °C": {"prefactor_THz": 4.0, "log10_of_the_rate_per_second": {"r²SCAN": 5.6, "HSE06": 5.2, "DD-PBE0": 5.0, "HISS": 5.1, "HSE06, relaxed": 5.3}, "range_in_decades": 0.6, "H's_rate_over_D's": 1.8}}}, {"hop": "from two H on metals to one H on metal and a hydroxyl", "saddles_on_the_way": 3, "H_moves_Å": [2.84, 1.29], "film's_change": {"furthest_move": "O by 1.45 Å", "move_over_0.5_Å": "3 O, 1 Ga and 1 Zn", "bonds_broken": "1 In–O, 1 Ga–O and 1 Zn–O", "bonds_made": "1 Ga–O and 2 Zn–O"}, "saddle": {"its_unstable_mode_moves_most": "H", "hydrogen": [{"nearest_O_Å": 1.365, "next_O_Å": 2.76, "between_those_O_Å": 3.21, "nearest_O's_metals": "Ga at 1.88 Å (4 O), Zn at 2.06 Å (3 O), In at 2.17 Å (6 O)", "its_metals": "Zn at 1.85 Å (3 O), Ga at 2.02 Å (3 O)", "other_H_Å": 2.665, "Bader_charge_e": 0.11}, {"nearest_O_Å": 2.585, "its_metals": "Ga at 1.63 Å (3 O), Zn at 2.17 Å (3 O)", "other_H_Å": 2.665, "Bader_charge_e": -0.46}], "atoms_within_3.5_Å_of_the_moving_H_xyz": "H 0.00 0.00 0.00; O -0.94 0.92 -0.36; Zn 0.90 1.60 0.25; Ga 1.56 -1.06 0.74; H 1.70 -0.94 -1.82; O -0.95 -0.42 2.55; Ga -1.34 1.37 -2.14; O -1.14 -2.41 -1.20; O -0.03 2.40 1.78; Zn -0.24 -1.55 -2.58; O 1.86 -0.20 2.38; O 1.91 1.98 -1.29; O 0.67 -2.65 1.34; In -2.25 1.85 1.09; O -0.41 0.24 -3.20; Ga 2.68 0.37 -1.82; O -3.26 -0.06 1.16; In 0.43 1.00 3.29"}, "end": {"hydrogen_is": "one H on metal and a hydroxyl", "hydrogen": [{"nearest_O_Å": 0.98, "next_O_Å": 2.25, "between_those_O_Å": 3.11, "nearest_O's_metals": "Ga at 1.94 Å (4 O), Zn at 2.07 Å (3 O), In at 2.25 Å (6 O)", "other_H_Å": 3.524, "Bader_charge_e": 0.63}, {"nearest_O_Å": 2.549, "its_metals": "Zn at 1.76 Å (3 O), Ga at 1.80 Å (3 O)", "other_H_Å": 3.524, "Bader_charge_e": -0.47}], "trapped_electrons": {"of_the_highest_filled_level": "Ga with 3 O has 22% (and gains 0.78 e), Zn with 3 O has 18% (and gains 0.36 e)", "closest_of_those_metals": "Ga–Zn at 2.49 Å, against 3.42 in the perfect film"}}, "end_over_the_start_eV": {"r²SCAN": -0.06, "HSE06": 0.0, "DD-PBE0": 0.04, "HISS": 0.15, "HSE06, relaxed": -0.01}, "barrier_eV": {"r²SCAN": 1.82, "HSE06": 1.91, "DD-PBE0": 1.98, "HISS": 2.14, "HSE06, relaxed": 1.9}, "barrier's_range_across_methods": {"eV": 0.32, "percent_of_their_mean": 17}, "notes": ["It has no rates, as the start or the saddle has another imaginary mode, or the saddle none."]}]}], "note_on_the_runs": "A run of rough relaxations has up to four, with the time of all and the steps of the longest.", "run_times": ["rough r²SCAN relaxations of a search, in our DFT code, 16 runs (169 atoms): 341 to 813 s each on 8 vCPUs (AMD EPYC, Intel Xeon).", "rough r²SCAN bands, with their saddles and descents, in our DFT code, 31 runs (169 atoms): 106 to 3,886 s each on 8 vCPUs (AMD EPYC).", "r²SCAN saddle search and single point, in our DFT code, 4 runs (169 atoms): 309 to 525 s each on 8 vCPUs (AMD EPYC).", "single points in HSE06, DD-PBE0, HISS, with the search for lower states, in our DFT code, 6 runs (169 atoms): 40 to 80 s each on one H200.", "HSE06 saddle search and single point, in our DFT code, 3 runs (169 atoms): 32 to 40 s each on one H200.", "r²SCAN relaxation and single point, in our DFT code, 3 runs (169 atoms): 276 to 395 s each on 8 vCPUs (AMD EPYC).", "HSE06 relaxation and single point, in our DFT code, 3 runs (169 atoms): 29 to 30 s each on one H200.", "the whole cell's rough r²SCAN force constants, by finite differences, in our DFT code, 4 runs (169 atoms): 168 to 208 s each on one H200.", "single point with r²SCAN, then the RPA, in our DFT code, 2 runs (169 atoms): 108 to 113 s each on one H200."]}